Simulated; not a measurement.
{"property": "energy of slip along a plane", "host": "NiGe", "host_structure": "MnP-type", "slip": "slip by [1 0 0] on (0 1 0)", "series": ["The slip by [1 0 0] on (0 1 0) in MnP-type crystals", "Slip in MnP-type NiGe"], "definition": "It's the generalised stacking-fault energy: the excess over the perfect crystal, for each unit of area, as the crystal above a plane slips on that below. Its highest value is the unstable fault energy, and isn't a dislocation's Peierls barrier. On the straight path the atoms and the cell relax only along the normal. On the free path they also relax sideways, at right angles to the vector. No atom relaxes along the vector, and the plane keeps its smallest cell, so a lower route may exist. This slip was chosen for its wide gap and short vector, and needn't be one that the crystal uses. Where the plane has unlike gaps between its layers of atoms, the curve is for one of them, which the structure shows.", "method": "r²SCAN, with plane waves and PAW, in a leaning periodic cell of 48 atoms with no vacuum, and one slip plane in its 21 Å. The learned potential PET-MAD mapped 187 shifts, up to 1.9 Å to either side of the straight path. Its lowest route gave the free path's starts. The plane waves faded out smoothly about a cutoff of 480 eV, with Gaussian smearing of 0.2 eV, and energies are taken to zero width. It was relaxed on 6×6×2 k-points, and its energy is on 11×10×2. The DFT code's search for lower electronic states ran on each final structure, on the coarser mesh, and included magnetic ones. PBEsol, RPBE and LDA repeated the highest points as single points on r²SCAN's structures, at 360, 360 and 360 eV. The structures were scaled by 0.997 for PBEsol, 1.020 for RPBE and 0.987 for LDA, which brings the pure host to that functional's own volume. There is no spin–orbit coupling, and no vibration or temperature. Neighbours are listed out to 2.84 Å, or to 1.22 times the nearest one's distance if that is more.", "known_errors": "The energy of slip hasn't been checked against measurements. Cells half as long again moved six curves' tops by 0.3% on average. A search on a wider grid, with about four times the points, found no lower unbroken path for any of 20 curves drawn at random.", "geometry_r2SCAN": {"vector_in_the_printed_cells_ang": [-5.31, 0.0, 0.0], "its_length_ang": 5.31, "gap_between_the_atomic_planes_ang": 1.723}, "straight_path": {"highest_energy_mJ_per_m2": {"r2SCAN": 1730, "PBEsol": 1737, "RPBE": 1426, "LDA": 1850}, "agreement": "The methods agree on the sign. They span 424, or 25% of their mean size.", "its_share_of_the_vector": 0.31, "steepest_slope_r2SCAN_GPa": 16.37, "curve_r2SCAN": {"share_of_the_vector": [0.062, 0.125, 0.188, 0.25, 0.312, 0.375, 0.438, 0.5, 0.562, 0.625, 0.688, 0.75, 0.812, 0.875, 0.938], "energy_mJ_per_m2": [256, 749, 1234, 1583, 1730, 1675, 1528, 1387, 1293, 1271, 1307, 1326, 1188, 811, 290], "restoring_stress_GPa": [13.05, 15.3, 12.88, 7.54, 1.13, -3.68, -4.63, -3.61, -1.87, 0.18, 1.25, -0.97, -7.34, -14.0, -14.93], "expansion_along_the_normal_ang": [0.06, 0.17, 0.28, 0.35, 0.36, 0.32, 0.33, 0.37, 0.42, 0.46, 0.48, 0.46, 0.37, 0.24, 0.08], "shortest_distance_across_the_plane_ang": ["Ge–Ni 2.33", "Ni–Ge 2.36", "Ge–Ni 2.43", "Ge–Ni 2.50", "Ge–Ge 2.49", "Ge–Ge 2.45", "Ge–Ge 2.45", "Ge–Ni 2.46", "Ge–Ni 2.41", "Ni–Ge 2.38", "Ni–Ge 2.37", "Ni–Ge 2.37", "Ni–Ge 2.35", "Ge–Ni 2.31", "Ge–Ni 2.31"]}, "at_the_highest_point_r2SCAN": {"on_the_coarser_mesh_mJ_per_m2": 1736, "nearest_inequivalent_atoms": [{"element": "Ni", "height_ang": -2.73, "neighbours_ang": "1 Ge at 2.327, 1 Ge at 2.354, 1 Ge at 2.377, 1 Ge at 2.409, 1 Ge at 2.431, 1 Ge at 2.489, 2 Ni at 2.738, 1 Ni at 2.787", "bader_charge_e": -0.16}, {"element": "Ge", "height_ang": -2.63, "neighbours_ang": "1 Ni at 2.327, 1 Ni at 2.380, 1 Ni at 2.418, 1 Ni at 2.435, 1 Ni at 2.472, 1 Ni at 2.489, 1 Ge at 2.749", "bader_charge_e": 0.17}, {"element": "Ge", "height_ang": -1.06, "neighbours_ang": "1 Ni at 2.329, 1 Ni at 2.354, 1 Ni at 2.409, 1 Ge at 2.489, 1 Ni at 2.491, 1 Ni at 2.550, 1 Ge at 2.749", "bader_charge_e": 0.09}, {"element": "Ni", "height_ang": -0.92, "neighbours_ang": "1 Ge at 2.329, 1 Ge at 2.380, 1 Ge at 2.435, 1 Ge at 2.491, 1 Ge at 2.550, 2 Ni at 2.738", "bader_charge_e": -0.1}, {"element": "Ni", "height_ang": 1.06, "neighbours_ang": "1 Ge at 2.329, 1 Ge at 2.380, 1 Ge at 2.435, 1 Ge at 2.491, 1 Ge at 2.550, 2 Ni at 2.738", "bader_charge_e": -0.1}, {"element": "Ge", "height_ang": 1.2, "neighbours_ang": "1 Ni at 2.329, 1 Ni at 2.354, 1 Ni at 2.409, 1 Ge at 2.489, 1 Ni at 2.491, 1 Ni at 2.550, 1 Ge at 2.749", "bader_charge_e": 0.09}], "cell_ang": [[5.311, 0.0, 0.0], [0.0, 5.809, 0.0], [-1.66, 0.0, 21.036]], "atoms_ang": ["Ni 2.682 4.024 0.761", "Ni 0.027 4.690 0.761", "Ge 3.667 0.498 0.767", "Ge 1.012 2.407 0.767", "Ni -0.027 1.119 2.493", "Ni 2.628 1.786 2.493", "Ge 4.299 3.403 2.481", "Ge 1.643 5.311 2.481", "Ni 2.682 4.024 4.194", "Ni 0.027 4.690 4.194", "Ge 3.667 0.498 4.225", "Ge 1.012 2.407 4.225", "Ni -0.027 1.119 5.958", "Ni 2.628 1.786 5.958", "Ge 4.299 3.403 5.912", "Ge 1.643 5.311 5.912", "Ni 2.682 4.024 7.618", "Ni 0.027 4.690 7.618", "Ge 3.667 0.498 7.722", "Ge 1.012 2.407 7.722", "Ni -0.027 1.119 9.433", "Ni 2.628 1.786 9.433", "Ge 4.299 3.403 9.293", "Ge 1.643 5.311 9.293", "Ni 1.023 4.024 11.405", "Ni 3.678 4.690 11.405", "Ge 2.008 0.498 11.545", "Ge -0.648 2.407 11.545", "Ni 3.624 1.119 13.220", "Ni 0.969 1.786 13.220", "Ge 2.639 3.403 13.116", "Ge -0.016 5.311 13.116", "Ni 1.023 4.024 14.880", "Ni 3.678 4.690 14.880", "Ge 2.008 0.498 14.927", "Ge -0.648 2.407 14.927", "Ni 3.624 1.119 16.644", "Ni 0.969 1.786 16.644", "Ge 2.639 3.403 16.613", "Ge -0.016 5.311 16.613", "Ni 1.023 4.024 18.346", "Ni 3.678 4.690 18.346", "Ge 2.008 0.498 18.357", "Ge -0.648 2.407 18.357", "Ni 3.624 1.119 20.077", "Ni 0.969 1.786 20.077", "Ge 2.639 3.403 20.072", "Ge -0.016 5.311 20.072"]}}, "free_path": "It leapt 2.2 Å sideways between two points, past a ridge that wasn't calculated, so it gives no barrier.", "perfect_crystal_r2SCAN": {"space_group": "Pnma (62)", "unstrained_cell_to_which_the_indices_refer": {"a_ang": 5.31, "b_ang": 3.446, "c_ang": 5.809, "alpha": 90.0, "beta": 90.0, "gamma": 90.0}, "bulk_modulus_at_fixed_shape_and_sites_GPa": 160, "atoms": [{"element": "Ni", "neighbours_ang": "1 Ge at 2.325, 2 Ge at 2.389, 2 Ge at 2.443, 1 Ge at 2.487, 2 Ni at 2.738, 2 Ni at 2.825", "bader_charge_e": -0.16}, {"element": "Ge", "neighbours_ang": "1 Ni at 2.325, 2 Ni at 2.389, 2 Ni at 2.443, 1 Ni at 2.487", "bader_charge_e": 0.16}]}, "run_times": ["r²SCAN relaxation of the perfect crystal, in the DFT code (8 atoms): 124 s on 8 vCPUs (AMD EPYC).", "a search of paths of slip on the learned potential PET-MAD (32 atoms): 44 s on 16 vCPUs (Intel Xeon).", "r²SCAN single points of the perfect crystal, in the DFT code (48 atoms): 257 s on 8 vCPUs (AMD EPYC).", "r²SCAN relaxations and single points along a slip, in the DFT code, 31 runs (48 atoms): 503 to 2,723 s each on 16 vCPUs (AMD EPYC, AMD EPYC 9755, Intel Xeon).", "PBEsol search for the perfect crystal's volume, in the DFT code (8 atoms): 33 s on 8 vCPUs (AMD EPYC).", "PBEsol single points on r²SCAN's structures, in the DFT code (48 atoms): 379 s on 16 vCPUs (AMD EPYC).", "RPBE search for the perfect crystal's volume, in the DFT code (8 atoms): 63 s on 8 vCPUs (AMD EPYC 9755).", "RPBE single points on r²SCAN's structures, in the DFT code (48 atoms): 1,520 s on 16 vCPUs (Intel Xeon).", "LDA search for the perfect crystal's volume, in the DFT code (8 atoms): 32 s on 8 vCPUs (AMD EPYC).", "LDA single points on r²SCAN's structures, in the DFT code (48 atoms): 493 s on 16 vCPUs (Intel Xeon)."]}